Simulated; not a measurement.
{"conductor": "Cu (fcc)", "boundary": "Σ9 (111)/(-1-15)[1-10] asymmetric tilt boundary", "disorientation_deg": 38.9, "guest": "Si", "method": "Landauer transmission from plane-wave DFT, on a structure relaxed in r²SCAN.", "no_result": [{"guests_per_nm2": 1.0, "no_result": "In the relaxation a grain distorted to its middle."}, {"guests_per_nm2": 3.01, "no_result": "In the relaxation a grain distorted to its middle."}], "run_times": ["r²SCAN relaxation between two leads, in the DFT code (110 atoms): 19 s on one H200.", "r²SCAN relaxation of a bicrystal and its third vector, in the DFT code, 2 runs (216 atoms): 43 to 854 s each on 32 vCPUs (AMD EPYC, AMD EPYC 9755).", "r²SCAN relaxation of a bicrystal and its third vector, in the DFT code, 2 runs (72 atoms): 71 to 171 s each on 16 vCPUs (AMD EPYC, Intel Xeon)."]}